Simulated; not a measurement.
{"reaction": "RhCl3 + GeH3 → RhCl2 + GeH3Cl", "what": "Abstraction in the gas: GeH3 takes Cl from Rh.", "about": "One reaction of two uncharged molecules in the gas. The first is a precursor for atomic layer or chemical vapour deposition, a fragment of one or the product of its earlier exchanges, and the other a co-reactant, etchant, by-product or radical that it may meet. Such reactions run where doses overlap, and are only analogues of those on a surface. The reaction was listed by rule, so the same pair may react faster in another way, and its molecules may never have been made. Each is taken as a monomer, though some, such as BH3 and many of Al's, dimerise. Formulas show which atoms are joined, and no multiple bonds.", "method": {"program": "PySCF 2.15.1, in Gaussian basis sets with density fitting. Elements beyond Kr have scalar-relativistic core potentials, and lighter ones no relativity.", "search": "The learned potential OrbMol-v2 searched each molecule's shapes, conformers and spins. It sought the path from random guesses with the bonds half made, and by drawing the free molecules together, and followed each saddle down on both sides. Isomers of one complex are taken to interconvert freely.", "structures": "The lowest few forms of each molecule and the lowest path's saddles were relaxed in ωB97X-D3(BJ), in def2-TZVP with def2-SVP on C and H. So were that path's intermediates, and the reactants' complex and the deepest one where the potential binds them by over 34 kJ/mol, in one whole spin. That functional also gave the harmonic vibrations (by finite differences), the dipoles, the Mayer bond orders and the Hirshfeld charges, whose free atoms are spherical, spin-restricted Hartree–Fock ones.", "energies": "Single points on those structures in def2-TZVPD, with no counterpoise correction. ωB97M-V is the main method, and each molecule has the spin that is lowest in it. Open shells are unrestricted, and so is a singlet saddle, pair's complex or molecule with a partly filled d shell, where ωB97X-D3(BJ) finds that lower. Those states were tested for stability only in that functional, from which the others start. The d⁰ molecules of Cr, Ru and Os were tested too, unless a doubt says otherwise, but are taken as open shells only where all four functionals prefer that by 8 kJ/mol or more, since exact exchange favours it. Other singlet molecules are restricted and untested. r²SCAN has no exact exchange, and usually puts barriers too low. Spin–orbit coupling is left out, but for the levels of free O, OH and halogen atoms, which are from separate first-order PBE0 runs in our DFT code.", "CCSD(T)": "On restricted Hartree–Fock orbitals with a frozen core, in def2-TZVPP, plus MP2's change on going to def2-QZVPP. It isn't extrapolated to a complete basis. Transition metals' outer s and p shells, and the d shells of Ga to Br and In to I, are correlated in these valence bases with no counterpoise correction, which overbinds their saddles and complexes (by up to 26 kJ/mol, or 39%, in a few tests in MP2).", "thermal_terms": "Ideal gases at 1 bar, of rigid rotors with unscaled harmonic vibrations, each in one conformer. The entropy of modes under about 100 cm⁻¹ is damped by Grimme's formula. All the methods share these terms.", "rates": "Transition-state theory from the free reactants over each saddle, with Eckart's tunnelling. That is in series with their meeting, as hard spheres 5 Å across, and with the products' parting, by detailed balance with such a meeting (or for a single product, with its falling apart at kT/h). They're forward rates, in the limit of high pressure, with any complex in a steady state. An error of 10 kJ/mol changes one eightfold at 300 °C. The shared entropies' error can be tenfold too, and isn't in the spread."}, "known_errors": ["Against measurements on small molecules, ωB97M-V missed three of our five marks. Its reaction enthalpies are off by 7 kJ/mol on average (8%) in 27 cases with no transition metal, which passed, and by 20 (24%) in 14 with one, which missed. Its 16 rates of abstraction are off threefold on average, which passed. Its 12 other rates are off twentyfold, and their changes between like cases by 106%, which missed. The worst are its only two of transition metals: Ti(NMe2)4 with NH3 is ten million times too slow, for no known reason, and Fe(CO)4 with H2, which changes spin, 20,000 times too fast. Its 20 activation energies are off by 7 kJ/mol (42%), which missed. In that order CCSD(T), which lacks that Ti case, is off by 6%, 16%, elevenfold, eightfold and 21%. Four more cases have no calculated rate. Nearly all the rates are of silanes and germanes, and none is of Mo, W, Ru, Rh or Ir, nor of an exchange between centres, a silylation, an addition to an oxo or a transfer of O.", "In 47 random cases with a rate, most of them small, a separate search from other random starts gave one over ten times higher in 1 (2%), by 300,000 times, and over ten times lower in 2.", "DFT refines only the potential's lowest saddle for a stage, unless that fails. "], "molecules": {"RhCl3": {"spin": "singlet", "other_spins_over_it_kJ_mol": {"triplet": {"ωB97M-V": 8.6, "PW6B95-D3(BJ)": -3.1, "PBE0-D3(BJ)": -10.5, "r²SCAN-D4": -22.6}, "quintet": {"ωB97M-V": 30.4, "PW6B95-D3(BJ)": 22.2, "PBE0-D3(BJ)": 11.1, "r²SCAN-D4": -10.9}}, "reacting_bonds": ["Rh–Cl 2.16 Å, order 1.09"], "charges_e": ["Rh +0.47"], "dipole_D": 2.44, "symmetry_number": 3}, "GeH3": {"spin": "doublet", "dipole_D": 0.02, "symmetry_number": 3}, "RhCl2": {"spin": "quartet", "other_spins_over_it_kJ_mol": {"doublet, as one determinant that mixes spins (⟨S²⟩ is 1.76 in ωB97M-V), so the pure spin's gap can be far from this": {"ωB97M-V": 49.8, "PW6B95-D3(BJ)": 37.3, "PBE0-D3(BJ)": 37.6, "r²SCAN-D4": 32.6}}, "charges_e": ["Rh +0.49"], "dipole_D": 0.04, "symmetry_number": 2}, "GeH3Cl": {"spin": "singlet", "reacting_bonds": ["Ge–Cl 2.15 Å, order 1.01"], "charges_e": ["Ge +0.33"], "dipole_D": 2.04, "symmetry_number": 3}}, "reaction_enthalpy_at_298_K_kJ_mol": {"ωB97M-V": -221.5, "PW6B95-D3(BJ)": -211.5, "PBE0-D3(BJ)": -211.5, "r²SCAN-D4": -178.6, "CCSD(T)": -206.4, "range": "42.9 kJ/mol, 21% of their mean size", "signs": "agree"}, "of_which_zero_point_kJ_mol": 7.9, "reaction_entropy_at_298_K_J_mol_K": -8.6, "ωB97M-V_reaction_free_energy_at_1_bar_kJ_mol": {"100 °C": -218.2, "200 °C": -217.2, "300 °C": -216.2, "400 °C": -215.2}, "paths": [{"whole_spin": "doublet", "tries": 288, "path": "The lowest found. A lower one may exist.", "stages": [{"saddle_between": "the reactants' complex and an intermediate with both the old and the new bonds, by descents in DFT", "imaginary_mode_cm-1": "98i", "enthalpy_over_the_free_reactants_at_298_K_kJ_mol": {"ωB97M-V": -227.1, "PW6B95-D3(BJ)": -225.5, "PBE0-D3(BJ)": -223.4, "r²SCAN-D4": -208.6, "CCSD(T)": -221.2, "range": "18.5 kJ/mol, 8% of their mean size", "signs": "agree"}, "of_which_zero_point_kJ_mol": 11.0, "entropy_at_298_K_J_mol_K": -163.8, "parting": ["Rh–Cl 2.26 Å, order 0.79"], "forming": ["Ge–Cl 2.38 Å, order 0.54"], "other_bonds_between_the_two": ["Rh–Ge 2.66 Å, order 0.35"], "charge_on_the_first_reactants_atoms_e": -0.2, "spin_on_them": 1.01, "structure_Å": "Rh 0.00 0.00 0.00; Cl 0.79 2.08 -0.06; Cl -0.30 -2.20 -0.16; Cl -1.93 0.52 -1.04; Ge -0.22 0.12 -2.64; H -0.97 -1.01 -3.34; H -0.33 1.50 -3.28; H 1.25 -0.26 -2.41"}, {"no_barrier": "On the potential the free products can fall together into an intermediate with both the old and the new bonds with no barrier. ωB97X-D3(BJ) single points at 16 places on that approach, from +39 to -53 kJ/mol over those molecules in their lowest spins, show none over 4 kJ/mol, though one between two of them wouldn't show, and that functional and basis tend to bind more than ωB97M-V does."}], "lowest_complexes_found": [{"what": "the products' complex", "enthalpy_over_the_free_reactants_at_298_K_kJ_mol": {"ωB97M-V": -271.8, "PW6B95-D3(BJ)": -271.3, "PBE0-D3(BJ)": -272.8, "r²SCAN-D4": -264.2, "range": "8.6 kJ/mol, 3% of their mean size", "signs": "agree"}, "entropy_at_298_K_J_mol_K": -152.6, "parting": ["Rh–Cl 2.48 Å, order 0.44"], "forming": ["Ge–Cl 2.20 Å, order 0.82"], "other_bonds_between_the_two": ["Rh–Ge 2.41 Å, order 0.56", "Rh–H 1.69 Å, order 0.44"], "charge_on_the_first_reactants_atoms_e": -0.3, "spin_on_them": 1.0}, {"what": "an intermediate with both the old and the new bonds", "enthalpy_over_the_free_reactants_at_298_K_kJ_mol": {"ωB97M-V": -260.7, "PW6B95-D3(BJ)": -248.1, "PBE0-D3(BJ)": -245.9, "r²SCAN-D4": -218.5, "range": "42.2 kJ/mol, 17% of their mean size", "signs": "agree"}, "entropy_at_298_K_J_mol_K": -146.4, "parting": ["Rh–Cl 2.30 Å, order 0.58"], "forming": ["Ge–Cl 2.23 Å, order 0.78"], "charge_on_the_first_reactants_atoms_e": -0.26, "spin_on_them": 1.0}, {"what": "the reactants' complex", "enthalpy_over_the_free_reactants_at_298_K_kJ_mol": {"ωB97M-V": -236.3, "PW6B95-D3(BJ)": -247.3, "PBE0-D3(BJ)": -251.7, "r²SCAN-D4": -257.3, "range": "21.0 kJ/mol, 8% of their mean size", "signs": "agree"}, "entropy_at_298_K_J_mol_K": -150.7, "parting": ["Rh–Cl 2.16 Å, order 1.10"], "forming": ["Ge–Cl 3.06 Å, order 0.04"], "other_bonds_between_the_two": ["Rh–Ge 2.40 Å, order 0.74"], "charge_on_the_first_reactants_atoms_e": -0.13, "spin_on_them": 1.03}]}, {"whole_spin": "quartet", "tries": 248, "path": "The lowest that one search found. A lower one may exist.", "another_search": "Those tries were in two searches, and the other's path is 0.0 powers of ten slower at 300 °C in ωB97M-V.", "stages": [{"no_barrier": "On the potential the free reactants can fall together into the products' complex with no barrier. ωB97X-D3(BJ) single points at 16 places on that approach, from -75 to -289 kJ/mol over those molecules in their lowest spins, show none over 4 kJ/mol, though one between two of them wouldn't show, and that functional and basis tend to bind more than ωB97M-V does."}]}], "rates": {"whole_spin": "doublet", "°C": [100, 200, 300, 400], "log10_rate_constant_cm3_per_molecule_and_s": {"ωB97M-V": [-9.5, -9.5, -9.4, -9.4], "PW6B95-D3(BJ)": [-9.5, -9.5, -9.4, -9.4], "PBE0-D3(BJ)": [-9.5, -9.5, -9.4, -9.4], "r²SCAN-D4": [-9.5, -9.5, -9.4, -9.4], "CCSD(T)": [-9.5, -9.5, -9.4, -9.4], "range": [0.0, 0.0, 0.0, 0.0]}, "ωB97M-V_log10_chance_per_collision": [0.0, 0.0, 0.0, 0.0], "ωB97M-V_limited_at_300_°C_by": "the reactants' meeting, so this is only a ceiling, and the need to line up can make the real rate far lower", "ωB97M-V_tunnelling_factor_at_the_highest_saddle": [1.0, 1.0, 1.0, 1.0]}, "doubts": ["Some of these results are doubtful; see the notes after them."], "notes_on_the_results": {"doubts": ["RhCl3 is lower as a triplet in PW6B95-D3(BJ) (3 kJ/mol) and PBE0-D3(BJ) (10 kJ/mol) and r²SCAN-D4 (23 kJ/mol), but every method's values are for the singlet.", "RhCl3 is lower as a quintet in r²SCAN-D4 (11 kJ/mol), but every method's values are for the singlet.", "CCSD(T) is unsure for RhCl2, whose T1 diagnostic is 0.056.", "The rate is the doublet path's, which the products in their lowest spins can reach only by a change of spin. That crossing wasn't calculated, and can make it far slower, unless they can first form in that spin at little cost.", "Its highest saddle lies below the free reactants in electronic energy, where transition-state theory overstates the rate. No barrier was sought on the way into the complex before it."]}, "run_times": ["search over shapes, conformers and spins, with the learned potential OrbMol-v2, 4 runs (3 to 5 atoms): 11 to 26 s each on 4 vCPUs (AMD EPYC, Intel Xeon).", "ωB97X-D3(BJ) relaxations and vibrations, and single points in four functionals, in PySCF, 2 runs (3 to 4 atoms): 610 to 2,170 s each on 16 vCPUs (AMD EPYC).", "ωB97X-D3(BJ) relaxations and vibrations, and single points in four functionals, in PySCF, 2 runs (4 to 5 atoms): 32 to 82 s each on 4 vCPUs (AMD EPYC).", "search for a reaction's path, with the learned potential OrbMol-v2, 4 runs (8 atoms): 93 to 222 s each on 16 vCPUs (AMD EPYC, Intel Xeon).", "ωB97X-D3(BJ) saddle search and vibrations, and single points in four functionals, in PySCF, 2 runs (8 atoms): 2,925 to 3,129 s each on 8 vCPUs (AMD EPYC).", "ωB97X-D3(BJ) single points along a path, in PySCF, 2 runs (8 atoms): 1,775 to 2,410 s each on 8 vCPUs (AMD EPYC).", "ωB97X-D3(BJ) relaxation of a complex, its vibrations, and single points in four functionals, in PySCF, 3 runs (8 atoms): 1,050 to 2,309 s each on 8 vCPUs (AMD EPYC).", "CCSD(T) in a triple-zeta basis, and MP2 in that and a quadruple-zeta one, in PySCF, 2 runs (8 atoms): 5,440 to 7,785 s each on 16 vCPUs (AMD EPYC, Intel Xeon).", "CCSD(T) in a triple-zeta basis, and MP2 in that and a quadruple-zeta one, in PySCF, 2 runs (3 to 4 atoms): 411 to 467 s each on 8 vCPUs (AMD EPYC).", "CCSD(T) in a triple-zeta basis, and MP2 in that and a quadruple-zeta one, in PySCF, 2 runs (4 to 5 atoms): 41 to 65 s each on 4 vCPUs (AMD EPYC)."]}